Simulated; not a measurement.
{"what": "One Ar atom of 25 eV hits fluorinated monoclinic HfO₂(-111), with 18.3 F per nm², along the normal, as an ion from a plasma would", "aimed_at": "a point 0.1 Å from the highest atom, which is F", "series": "Other records change one of the energy, the projectile, the angle, the aim and the surface.", "method": "Born–Oppenheimer dynamics on r²SCAN forces from plane-wave PAW DFT in VASP, at a cutoff of 400 eV, with the PAW files F_GW_new, Hf_sv_GW, O_GW_new and Ar_GW, the Γ point, Gaussian smearing of 0.08 eV and no dipole correction. Our script moved the atoms by velocity Verlet, with a varying time step. The slab was relaxed in r²SCAN, to forces of 0.04 eV/Å, and starts at rest, with no thermal or zero-point motion. The Ar arrives as a neutral atom with 25 eV far from the surface, and stands for an ion that has been neutralised on its way in. The atoms at the slab's back are on weak springs, with friction and a mass of at least 16 daltons, so that they take up the shock as a deep solid would. Atoms over 4.6 Å to the side of the first contact have a weaker friction, which takes up what would have spread sideways, unless the projectile has touched them or they're off their sites. Spin-polarised states are tried as atoms come loose. They're also tried every 70 steps while a bond is broken. If a trial's state is lower, and the atom or group that gains the moment is loose, that gets the difference back as motion, having been pulled back by too high a state. Otherwise the difference is lost. Whatever comes clear of the slab is taken out of the cell, and its energy is corrected for the rest of its way by calculating it and the slab apart. The run ends 60 fs after the last atom had 1 eV or was on its way out, or at a limit of time or steps. It goes on for up to 510 fs after the hardest collision while a halogen, or a projectile heavier than He, is driven in and most of the energy is potential, since it may then rebound. If a bond has changed, an atom other than H is over 2 Å from its place, or the slab has gained or lost an atom, it's then relaxed with its back held, which is a sudden quench.", "surface": "The slab was cut from the bulk crystal, with 3 trilayers, of which the lowest is held. Some of the top layer's O were each exchanged for two F, at places that were sought with the learned potential PET-MAD and ranked in r²SCAN+rVV10. That layer is an oxyfluoride, with about a quarter of the F below the surface. Its back has the same ending, which is held too. The cell is Hf₃₆O₄₈F₄₈, over 131 Å², and 10.8 Å thick. Here only 45 atoms count as its back, and the rest are free.", "known_errors": "This is one trajectory, and no yield or mean. The first collision changes smoothly with the aim and the energy, but what leaves and what damage stays can change wholly with a shift of a few tenths of an Å, as a real surface's vibrations would bring. The surface is undamaged, where one under a plasma is soon disordered. The electrons stay in their ground state, so an ion's neutralisation energy and any heating of the electrons are left out. The usual cells' sizes and frictions were tested with the learned potential NEP89 and a ZBL repulsion, on 780 impacts of Ar at 25 to 75 eV on 13 surfaces, against cells of about 800 to 1,500 atoms, which for the amorphous ones were wider but no deeper. The projectile's fate was the same in 97%, and the energy that it kept differed by a mean 0.4% of the impact's. Where either cell lost an atom off its top, both lost as many in about 70%. The counts of broken bonds differed by 28% of their mean. This sort of impact hasn't been checked against measurements.", "doubts": ["Some of these results are doubtful; see the notes after them."], "depths": "Depths count down from the host's top, which is the highest atom of its own elements in the slab at rest, outside any loose molecule, and are negative above that. Bonds are judged by distance.", "first_atoms_near_the_line_of_flight_in_r²SCAN": [{"atom": "F", "depth_Å": -1.78, "off_the_line_by_Å": 0.08, "bonded_to": "1 Hf", "its_shortest_bond_Å": 1.88, "Bader_charge_e": -0.63}, {"atom": "Hf", "depth_Å": 0.0, "off_the_line_by_Å": 0.69, "bonded_to": "3 O and 5 F", "its_shortest_bond_Å": 1.88, "Bader_charge_e": 2.75}, {"atom": "F", "depth_Å": 0.73, "off_the_line_by_Å": 1.37, "bonded_to": "3 Hf", "its_shortest_bond_Å": 2.18, "Bader_charge_e": -0.79}, {"atom": "O", "depth_Å": 1.71, "off_the_line_by_Å": 1.51, "bonded_to": "3 Hf", "its_shortest_bond_Å": 2.05, "Bader_charge_e": -1.29}], "the_trajectory_in_r²SCAN": {"fs": 393, "steps": 163, "the_projectile's_greatest_depth_Å": -2.68, "its_closest_approaches_Å": {"F": 1.52, "Hf": 2.89}, "what_came_clear": [{"what": "Ar", "through": "the top", "clear_after_fs": 124, "kinetic_energy_far_away_eV": 0.34, "degrees_from_the_normal": 38, "turned_by_degrees": 142, "cost_of_the_rest_of_its_way_when_taken_out_eV": 0.02}], "greatest_kinetic_energy_of_one_of_the_slab's_atoms_eV": {"O": {"in_the_trajectory": 0.57, "from_a_head-on_collision_of_two_free_atoms": 20.42}, "Hf": {"in_the_trajectory": 5.4, "from_a_head-on_collision_of_two_free_atoms": 14.94}, "F": {"in_the_trajectory": 13.26, "from_a_head-on_collision_of_two_free_atoms": 21.84}}, "where_the_energy_is_at_the_end_eV": {"the_motion_of_all_that_left": 0.34, "the_motion_of_all_that_stayed": 6.85, "potential_energy": 8.67, "taken_up_by_friction": 9.89, "lost_by_the_total's_error": -0.76}, "some_steps": {"columns": ["fs", "the projectile's depth, Å", "its kinetic energy, eV", "its nearest atom, Å", "the slab's kinetic energy, eV", "the potential energy, eV"], "rows": [[1.2, -5.0, 25.0, "F 3.22", 0.0, 0.0], [7.1, -4.35, 24.85, "F 2.57", 0.0, 0.15], [13.1, -3.7, 22.84, "F 1.95", 0.08, 2.06], [19.9, -3.07, 10.86, "F 1.52", 3.75, 10.42], [21.6, -2.96, 7.26, "F 1.53", 5.63, 12.07], [55.3, -2.87, 0.37, "F 2.95", 16.52, 8.26], [97.9, -3.33, 0.37, "F 3.26", 9.12, 14.45], [138.3, null, null, null, 9.66, 12.83], [390.3, null, null, null, 6.94, 8.67]]}}, "the_hardest_collision": {"about": "The step with the greatest force on the projectile, before anything had left. Its potential energy counts from the slab at rest and the projectile far away, and is a single point in each method on r²SCAN's structures.", "fs": 21.6, "depth_Å": -2.96, "nearest_atom": "F", "distance_Å": 1.53, "r²SCAN_force_eV_per_Å": 31.7, "the_projectile's_kinetic_energy_eV": 7.26, "potential_energy_eV": {"r²SCAN": 12.07, "r²SCAN+rVV10": 11.96, "PBEsol": 11.57, "RPBE": 12.51}, "the_methods'_spread": "0.94 eV, which is 4% of the impact's energy"}, "afterwards": {"about": "The slab was relaxed in r²SCAN to forces of 0.05 eV/Å, which can leave a few tenths of an eV of strain. The lasting energy is that of this slab, and of each atom or group that was taken out, relaxed and at rest, over the untouched slab's and the free projectile's. The other methods' are single points on r²SCAN's structures.", "lasting_energy_eV (negative is downhill)": {"r²SCAN": 0.98, "r²SCAN+rVV10": 1.27, "PBEsol": 0.92, "RPBE": -0.29}, "methods_on_its_sign": "they disagree", "starting_places_with_no_like_atom_within_1_Å": "1 Hf and 3 F", "the_furthest_moves_of_over_1_Å": ["F from 1.16 2.67 0.96 to 2.02 5.61 0.69", "F from -3.48 -3.10 1.19 to -2.75 -1.88 3.47", "F from 2.01 5.63 0.64 to 3.91 7.22 1.49", "Hf from -3.33 -1.95 -0.29 to -2.93 -1.92 1.61", "F from -0.07 -0.04 1.78 to 0.12 1.33 0.95", "F from -2.52 -0.50 0.89 to -1.75 -0.26 1.52"]}, "starting_structure": {"about": "36 atoms at and beneath the first contact, relaxed in r²SCAN. All places are in Cartesian Å, with x and y from the aim, and z from the host's top. The line of flight crosses x = y = 0 at z = 1.78.", "cell": [[11.87, 0.0, 0.0], [-4.945, 11.033, 0.0], [0.0, 0.0, 24.8]], "r²SCAN_gap_on_these_k-points_eV": 5.22, "atoms": ["F -0.07 -0.04 1.78", "F 2.78 0.57 1.19", "F -3.48 -3.10 1.19", "F 1.16 2.67 0.96", "F 0.50 -4.69 0.96", "F -2.52 -0.50 0.89", "F 1.35 -1.73 0.64", "F -4.25 1.95 0.64", "F -1.35 1.63 0.33", "F 4.25 -2.04 0.33", "Hf -0.41 -0.56 0.00", "O -1.24 -2.39 -0.09", "Hf 2.93 1.73 -0.30", "Hf -3.33 -1.95 -0.29", "Hf -0.16 3.09 -0.48", "Hf -0.82 -4.26 -0.48", "F 0.90 1.03 -0.73", "Hf 2.49 -2.10 -0.98", "Hf -3.12 1.58 -0.98", "F 1.18 -3.81 -1.08", "F 1.84 3.54 -1.08", "F -4.43 -0.13 -1.09", "O 3.37 -0.24 -1.21", "O -2.23 3.44 -1.21", "O -1.97 -0.15 -1.43", "O 0.74 -1.31 -1.71", "O -0.16 2.68 -2.42", "O 2.65 1.72 -2.73", "O -3.62 -1.96 -2.73", "O -2.83 1.67 -3.07", "O 2.78 -2.01 -3.08", "Hf -2.33 -0.39 -3.55", "O -1.23 -2.18 -3.54", "Hf 0.72 -1.55 -3.77", "O -0.39 0.24 -3.78", "Hf 0.91 1.79 -3.97"]}, "notes_on_the_results": {"doubts": ["The total energy rose by up to 0.76 eV (3% of the impact's energy)."]}, "run_times": ["r²SCAN relaxation in VASP (132 atoms): 1,731 s on 32 vCPUs (AMD EPYC).", "single points of a free atom or molecule in VASP, in several spin states (r²SCAN) (1 atoms): 32 s on 16 vCPUs (AMD EPYC).", "a leg of a r²SCAN trajectory in VASP, 3 runs (133 atoms): 6,733 to 7,300 s each on 32 vCPUs (AMD EPYC, Intel Xeon).", "single points in VASP (r²SCAN, r²SCAN+rVV10, PBEsol, RPBE), 3 runs (132 to 133 atoms): 360 to 674 s each on 32 vCPUs (AMD EPYC).", "single points of a free atom or molecule in VASP, in several spin states (r²SCAN, r²SCAN+rVV10, PBEsol, RPBE) (1 atoms): 54 s on 16 vCPUs (AMD EPYC).", "r²SCAN relaxation in VASP, after an impact (132 atoms): 3,738 s on 32 vCPUs (Intel Xeon).", "r²SCAN single point in VASP, with Bader's charges by critic2 (132 atoms): 262 s on 32 vCPUs (AMD EPYC).", "PBEsol relaxation in VASP (132 atoms): 519 s on 32 vCPUs (AMD EPYC).", "single points of a free atom or molecule in VASP, in several spin states (PBEsol) (1 atoms): 13 s on 16 vCPUs (AMD EPYC).", "a leg of a PBEsol trajectory in VASP, 2 runs (133 atoms): 3,853 to 7,310 s each on 32 vCPUs (AMD EPYC, Intel Xeon).", "PBEsol relaxation in VASP, after an impact (132 atoms): 1,662 s on 32 vCPUs (AMD EPYC).", "RPBE relaxation in VASP (132 atoms): 3,435 s on 32 vCPUs (AMD EPYC).", "single points of a free atom or molecule in VASP, in several spin states (RPBE), 2 runs (1 atoms): 24 to 44 s each on 16 vCPUs (AMD EPYC).", "a leg of a RPBE trajectory in VASP, 5 runs (133 atoms): 922 to 7,582 s each on 32 vCPUs (AMD EPYC).", "RPBE relaxation in VASP, after an impact (131 atoms): 2,166 s on 32 vCPUs (AMD EPYC)."]}